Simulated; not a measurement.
{"material": "P-4m2 Ga₂AsP(112) [zincblende (110)] on P-43m Cu₃TaS₄(110)", "family": "junctions of semiconductors and insulators", "design": {"substrate": "Cu3TaS4", "film": "Ga2AsP", "fit": 1}, "method": "One abrupt interface between two stoichiometric slabs in vacuum, at 0 K, with the film strained to the substrate. Indices are on the axes of each space group's standard setting. Each crystal was relaxed beforehand in r²SCAN+rVV10 in VASP. The learned potential PET-MAD ranked its faces and endings, and with D3 chose the arrangement, and but for magnetic metals and some other magnets set the film's thinning and inner displacements and each slab's far face, which DFT holds as they are. r²SCAN+rVV10 in our DFT code (PAW, 480 eV, dipole correction) relaxed up to 6 Å on each side of the interface, and the same atoms of each slab alone, for up to three pairs of endings. The values are those of the pair with the highest work of separation less the cost of its two cuts, which is the potential's less what the bare slabs gain in DFT. Band edges are those of the unstrained bulk crystals in HSE06, plus any spin–orbit shift from r²SCAN in VASP, lined up by the atoms' potentials in each slab's middle, and followed to the interface along any field there.", "check_against_measurements": {"summary": "The valence offsets were compared with published measurements on 103 pairs, whatever face was measured, and the conduction offsets on 40, many of them derived from measured gaps. They were 0.91 and 0.93 eV off (root mean square). Half of the valence offsets were within 0.38 eV, but 19 missed by over 1 eV, and the worst by 3.9 eV. Sorted afterwards, those with a face that is said to be made neutral by a partly filled plane, or with a warning of a field, did no better than predicting no change, and those with a gap of over 6 eV were about 1.2 eV off. The work and the dipole are unchecked. About a fifth of the library was added after this comparison: most of its magnets, ordered alloys and semimetals, every crystal of over 24 atoms, and those with Pr, Nd or a noble gas.", "properties": {"valence offset": {"bar": "missed, with a mean error in a change of 0.92 eV, against a bar of 0.35 and 1.76 for predicting no change", "least_change_taken_as_resolved": "0.95 eV"}, "conduction offset": {"bar": "missed, with a mean error in a change of 0.70 eV, against a bar of 0.35 and 1.42 for predicting no change", "least_change_taken_as_resolved": "0.95 eV"}}}, "warnings": ["Ga₂AsP is a small ordered cell, which stands for a crystal whose mixed atoms are usually disordered. Its gap and band edges may differ from a random one's by a few tenths of an eV.", "Nothing tests how far the two crystals would react in time, or whether this interface could be grown. Other faces, endings or oxygen contents can give very different values."], "caution": "Some of these results are doubtful; see the notes after them.", "substrate": {"formula": "Cu3TaS4", "space_group": "P-43m", "lattice_lengths_A": [5.448, 5.448, 5.448], "face": "(110)", "cells_in_the_ending": 1, "outer_planes_before_relaxing": "CuS, CuTaS₂ at 1.9 Å (the cut goes through a plane of Cu₂S₂, and leaves it partly filled, with CuS)", "on_the_relaxed_bare_face": "each element's outermost atom lies at a depth of 0.0 Å for S, 1.7 Å for Ta and 1.8 Å for Cu", "hse06_gap_eV": 2.85, "r2scan_rvv10_gap_without_spin_orbit_coupling_eV": 2.06, "spin_orbit_coupling_included": true, "bare_ionisation_energy_eV": 7.85, "bare_electron_affinity_eV": 5.01}, "film": {"formula": "Ga2AsP", "space_group": "P-4m2", "lattice_lengths_A": [3.912, 3.912, 5.561], "face": "(112)", "cells_in_the_ending": 1, "outer_planes_before_relaxing": "Ga₂AsP, Ga₂AsP at 2.0 Å", "on_the_relaxed_bare_face": "each element's outermost atom lies at a depth of 0.0 Å for As, 0.1 Å for P and 0.7 Å for Ga", "note": "The lattice lengths are the unstrained crystal's, and the bare levels the strained film's.", "hse06_gap_eV": 1.76, "r2scan_rvv10_gap_without_spin_orbit_coupling_eV": 1.45, "spin_orbit_coupling_included": true, "bare_ionisation_energy_eV": 5.34, "bare_electron_affinity_eV": 3.58}, "fit": "1 cell of Ga₂AsP(112) on 1 of Cu₃TaS₄(110), with [1-10] along [001], in 42.0 Å² and 88 atoms; the film is strained by −1.5% and −1.8% in the plane and +1.0% along its normal", "values": {"valence_offset_eV": 1.05, "conduction_offset_eV": -0.04, "work_of_separation_J_per_m2": 0.76, "shortest_distance_across_A": 2.21, "interface_dipole_eV": -1.46, "alignment": "between types I and II, as the two conduction edges are nearly level"}, "standard_errors": {}, "definitions": {"valence_offset_eV": "The film's valence edge less the substrate's.", "conduction_offset_eV": "The film's conduction edge less the substrate's.", "work_of_separation_J_per_m2": "The energy to part the interface into two relaxed slabs, with the film still strained.", "shortest_distance_across_A": "The shortest distance between an atom of the substrate and one of the film.", "interface_dipole_eV": "How far joining raises the film's levels against the substrate's, from where a common vacuum level puts them."}, "search": ["the learned potential PET-MAD, with D3's dispersion, relaxed 32 placings, and has a work of separation of 0.71 J/m² for this one", "Cu₃TaS₄ ends, before relaxing and in one cell of its face, in CuS, CuTaS₂ at 1.9 Å (the cut goes through a plane of Cu₂S₂, and leaves it partly filled, with CuS)", "Ga₂AsP ends, before relaxing and in one cell of its face, in Ga₂AsP, Ga₂AsP at 2.0 Å", "Ga₂AsP's indices are on its ordered cell's axes, and its (112) is the (110) face of its parent zincblende"], "other_endings": [], "bonding": "shortest distance across 2.21 Å (P–Cu, the film's atom first); contacts within 1.17 times their covalent radii and 0.7 Å of both atoms' shortest: P–Cu 2.4 per nm² at 2.21 Å, Ga–S 2.4 per nm² at 2.48 Å", "structure": {"cell_A": [[5.448, 0.0, 0.0], [0.0, 7.705, 0.0], [0.0, 0.0, 57.6]], "symbols": "Cu S Cu Ta S S S Cu Cu S Cu Ta S S S Cu Cu S Cu Ta S S S Cu Cu S Cu Ta S S S Cu Cu S Cu Ta S S S Cu Ga As P Ga Ga As P Ga Ga As P Ga Ga As P Ga Ga As P Ga Ga As P Ga Ga As P Ga Ga As P Ga Ga As P Ga Ga As P Ga Ga As P Ga Ga As P Ga", "substrate_atoms": 40, "positions_from_the_learned_potential_A": [[2.97, 6.0, 7.65], [4.17, 4.21, 7.2], [0.02, 3.92, 9.11], [2.74, 3.85, 9.01], [1.4, 5.8, 9.2], [1.37, 2.04, 9.06], [4.04, 3.8, 10.93], [2.65, 1.92, 10.98], [2.78, 5.72, 11.05], [4.05, 7.7, 11.05], [0.0, 0.0, 12.93], [2.72, 0.0, 12.93], [1.39, 1.89, 12.93], [1.39, 5.82, 12.93], [4.06, 0.0, 14.81], [2.72, 5.78, 14.86], [2.72, 1.93, 14.86], [4.06, 3.85, 14.9], [0.0, 3.85, 16.78], [2.72, 3.85, 16.78], [1.39, 5.74, 16.78], [1.39, 1.97, 16.78], [4.06, 3.85, 18.67], [2.72, 1.93, 18.71], [2.72, 5.78, 18.71], [4.06, 0.0, 18.75], [0.0, 0.0, 20.63], [2.72, 0.0, 20.63], [1.39, 1.89, 20.63], [1.39, 5.82, 20.63], [4.06, 0.0, 22.52], [2.75, 5.76, 22.53], [2.71, 1.94, 22.55], [4.02, 3.85, 22.62], [0.11, 3.77, 24.22], [2.78, 3.83, 24.58], [1.41, 5.71, 24.45], [1.47, 1.98, 24.46], [4.2, 3.69, 26.42], [0.55, 5.05, 26.45], [5.36, 5.21, 49.71], [4.22, 7.2, 50.4], [4.26, 3.27, 50.28], [0.0, 1.4, 49.67], [3.07, 3.27, 48.23], [1.7, 5.25, 48.12], [1.7, 1.37, 48.08], [3.11, 7.2, 48.19], [0.32, 1.36, 46.15], [4.39, 3.33, 46.16], [4.4, 7.16, 46.17], [0.35, 5.27, 46.1], [3.08, 7.15, 44.21], [1.69, 1.4, 44.17], [1.71, 5.25, 44.17], [3.08, 3.35, 44.13], [0.36, 5.23, 42.23], [4.41, 7.18, 42.19], [4.43, 3.33, 42.19], [0.36, 1.43, 42.14], [3.08, 3.32, 40.25], [1.69, 5.27, 40.21], [1.71, 1.42, 40.21], [3.08, 7.22, 40.16], [0.36, 1.4, 38.27], [4.41, 3.35, 38.22], [4.43, 7.2, 38.22], [0.36, 5.3, 38.18], [3.08, 7.19, 36.29], [1.69, 1.44, 36.24], [1.71, 5.29, 36.24], [3.08, 3.38, 36.2], [0.36, 5.27, 34.3], [4.41, 7.22, 34.26], [4.43, 3.37, 34.26], [0.36, 1.47, 34.22], [3.09, 3.33, 32.31], [1.68, 5.29, 32.29], [1.69, 1.45, 32.27], [3.05, 7.26, 32.28], [0.43, 1.42, 30.24], [4.41, 3.33, 30.29], [4.44, 7.25, 30.36], [0.3, 5.31, 30.28], [2.77, 7.29, 28.75], [1.48, 1.41, 28.01], [1.62, 5.34, 28.35], [2.87, 3.36, 28.42]], "relaxed_positions_A": [[2.97, 6.0, 7.65], [4.17, 4.21, 7.2], [0.02, 3.92, 9.11], [2.74, 3.85, 9.01], [1.4, 5.8, 9.2], [1.37, 2.04, 9.06], [4.04, 3.8, 10.93], [2.65, 1.92, 10.98], [2.78, 5.72, 11.05], [4.05, 7.7, 11.05], [0.0, 0.0, 12.93], [2.72, 0.0, 12.93], [1.39, 1.89, 12.93], [1.39, 5.82, 12.93], [4.06, 0.0, 14.81], [2.72, 5.78, 14.86], [2.72, 1.93, 14.86], [4.06, 3.85, 14.9], [0.0, 3.85, 16.78], [2.72, 3.85, 16.78], [1.39, 5.74, 16.78], [1.39, 1.97, 16.78], [4.06, 3.85, 18.67], [2.72, 1.93, 18.71], [2.72, 5.78, 18.71], [4.06, 0.0, 18.75], [0.0, 0.0, 20.63], [2.72, 0.0, 20.63], [1.39, 1.89, 20.63], [1.39, 5.82, 20.63], [4.06, -0.0, 22.51], [2.75, 5.75, 22.54], [2.72, 1.95, 22.56], [4.03, 3.85, 22.61], [0.11, 3.81, 24.24], [2.78, 3.83, 24.58], [1.42, 5.71, 24.45], [1.46, 1.98, 24.45], [4.18, 3.7, 26.42], [0.53, 5.03, 26.46], [5.35, 5.21, 49.72], [4.21, 7.19, 50.41], [4.25, 3.27, 50.29], [-0.0, 1.4, 49.68], [3.06, 3.27, 48.24], [1.69, 5.25, 48.13], [1.69, 1.37, 48.09], [3.1, 7.2, 48.2], [0.32, 1.36, 46.16], [4.38, 3.32, 46.17], [4.4, 7.16, 46.18], [0.34, 5.27, 46.11], [3.08, 7.15, 44.22], [1.68, 1.39, 44.18], [1.7, 5.24, 44.18], [3.07, 3.34, 44.14], [0.35, 5.23, 42.24], [4.41, 7.18, 42.2], [4.43, 3.33, 42.2], [0.35, 1.43, 42.16], [3.08, 3.32, 40.26], [1.68, 5.26, 40.22], [1.7, 1.41, 40.22], [3.07, 7.21, 40.18], [0.35, 1.4, 38.28], [4.41, 3.35, 38.24], [4.43, 7.2, 38.24], [0.35, 5.3, 38.2], [3.08, 7.19, 36.3], [1.68, 1.43, 36.26], [1.7, 5.28, 36.26], [3.07, 3.38, 36.21], [0.35, 5.27, 34.32], [4.41, 7.22, 34.27], [4.43, 3.37, 34.28], [0.35, 1.47, 34.23], [3.08, 3.33, 32.33], [1.67, 5.29, 32.29], [1.68, 1.45, 32.28], [3.05, 7.26, 32.28], [0.44, 1.41, 30.25], [4.41, 3.33, 30.3], [4.44, 7.26, 30.36], [0.3, 5.32, 30.28], [2.78, 7.3, 28.75], [1.46, 1.41, 28.01], [1.63, 5.34, 28.34], [2.84, 3.34, 28.47]], "largest_force_eV_per_A": 0.05}, "notes_on_the_results": {"warnings": ["Cu₃TaS₄'s bare levels, and so the dipole, are those of its partly filled plane, and may be far from a real surface's. So may the line-up, where the crystals hardly bond.", "The joined cell has rearranged, moving an atom of Cu in Cu₃TaS₄ by 2.3 Å, and another search could end elsewhere.", "Alone, the slab of Cu₃TaS₄ has rearranged, moving an atom of Cu by 3.8 Å. Its bare levels are that slab's, and the work is measured against it."]}, "run_times": ["structure search with the learned potential PET-MAD and D3 (88 atoms): 148 s on 16 vCPUs (AMD EPYC).", "r²SCAN+rVV10 potentials and edges of a bulk crystal in our DFT code, 2 runs (4 to 8 atoms): 7 to 9 s each on 16 vCPUs (AMD EPYC, Intel Xeon).", "HSE06 band edges of a bulk crystal in our DFT code, 2 runs (4 to 8 atoms): 6 to 15 s each on 16 vCPUs (AMD EPYC).", "r²SCAN+rVV10 relaxation of a slab in our DFT code, 3 runs (40 to 88 atoms): 52 to 228 s each on 16 vCPUs (Intel Xeon).", "r²SCAN+rVV10 single point of a slab in our DFT code, 3 runs (40 to 88 atoms): 37 to 197 s each on 16 vCPUs (Intel Xeon)."]}